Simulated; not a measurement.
{"film": "amorphous In–Ga–Zn oxide (In:Ga:Zn = 1:4:1)", "defect": "one F in place of an O", "series": "F atoms in place of O in amorphous In–Ga–Zn oxide (In:Ga:Zn = 1:4:1), from site to site", "method": "Plane-wave PAW DFT in our DFT code, at the one k-point (¼, ¼, ¼) and at the film's own fixed lattice. r²SCAN found the structures, with the middle of a smooth cutoff at 330 eV in the searches and then at 540 eV. HSE06, DD-PBE0 and HISS are single points at those structures, at 510 eV. DD-PBE0 has 1/ε∞ = 0.294 of exact exchange, by the film's calculated ε∞, and HISS is a double range-separated hybrid. An even number of electrons was relaxed without spin, and then tested for a lower magnetic state in r²SCAN, but not in the hybrids. \"HSE06, relaxed\" is no single point, but has each structure converged again in HSE06. At each charge DFT relaxed starting structures about the site. Where a first round of those gave a form of the wanted sort, with an even number of electrons, a learned potential proposed more. The lowest form of that sort was taken, which needn't be the lowest in the cell. Where hops were searched, it then settled, step by step, into any lower minimum that it reaches with its charge kept, either over less than 0.2 eV or, if that minimum is no hop away, by a way no higher than its lowest hop. The film wasn't annealed about it. At +1 it's the ion F⁻ at the chosen O's site, or within 2.5 Å of it. At −1, r²SCAN searched for a form that traps two further electrons on metals, of which one lies within 4.2 Å of that site or of the ion. Where there is none, or the level (+1/−1) lies over the conduction edge, it's a shallow donor as far as this search shows, and any such trap is at most metastable. Its starts had the ion at or beside its site, so that form and level are for an ion that has had no time to diffuse away. Parting into a neutral vacancy and a distant ion is often lower, and is estimated apart, where both were calculated. That adds the vacancy's formation energy to that of the added ion that is its cell's lowest in r²SCAN, with no interaction or barrier. Charge 0 wasn't searched, since all three traps of one electron that we tested gave it to the band in a larger cell. A hop moves the defect by over 1.5 Å, or changes which anions are bonded to each other. It keeps its charge all the way, and in r²SCAN has a barrier back of at least 0.15 eV. Ways on which the charge leaves for a band weren't aimed at, and don't count. A move of under 2.5 Å counts only if the ion both loses a metal and gains one. Changing places with an O was hardly searched. A hop may only cross the void that it's in, and leaving that can take several times as much, so the lowest doesn't show how mobile it is. Its hops were aimed at places between the film's atoms. Most leave its own site vacant, though an O may move in. Those by way of a second vacancy, which may be far lower, weren't searched. A hop's barrier is r²SCAN's highest saddle over the start, with no zero-point energy or correction for images. Where it has several, those within 0.1 eV of that one were tested too, and some lower ones, as where its prefactor is large. Its rate adds the waiting time over any of them that lengthens the wait by a quarter or more in some method. An untested one may still be the slowest. A rate is along that one way, and counts no time in any minimum but the start. A hop's end may fall further. A single hop may be undone, so these aren't the activation energies of diffusion. Climbing-image nudged elastic bands (NEBs) ran towards the likeliest neighbouring minima. A saddle was sought at each hump, and any that converged was relaxed down both sides, until saddles, or NEBs with no hump, joined the two ends, or a few rounds had run. The lowest hops found are given, with each sort of end in turn. Rates are from harmonic transition-state theory with quantum modes and no thermal expansion, times Skodje and Truhlar's tunnelling factor for a parabolic barrier. A prefactor is one saddle's rate divided by exp(−barrier/kT), so it includes the zero-point energy, which the barrier leaves out. Every method's rate has r²SCAN's prefactor, in which any other mode within 15 cm⁻¹ of zero counts as 15. The modes are the whole cell's, at the lower cutoff. Structures and charges are r²SCAN's. A way that was still unjoined after a few rounds of NEBs was dropped, unless those put it under every joined hop, in which case more were run. In, Ga and Zn count as bonded to O, F or N within 2.65, 2.35 and 2.5 Å, and to Cl within 0.35 more. Two anions are bonded within 2.1 Å, or 2.3 with Cl. A metal's count of O leaves out an added O₂. Its bond to O is broken or made if it passes that length by 0.15 Å on both sides.", "film's_making": "The film is modelled by 8 cubic, periodic and stoichiometric cells of 174 atoms, with no surface and no hydrogen of their own. A learned potential cooled each from a melt, at 10 K/ps from 1,900 to 700 K, at no pressure. r²SCAN relaxed the cells to zero pressure, though a cube keeps a shear stress of about 1 GPa, and aged them: it put a vacancy (neutral, and +2) or a proton at each O, or a hydride beside each metal atom, relaxed, undid that and relaxed again, and kept any form that was over 0.04 eV lower with no O–O or metal–metal bond. A wider search can still find lower ones. A sputtered or ALD film isn't made so, and its structure may differ.", "known_errors": "At 14 sites of seven such defects in two compositions, r²SCAN's search was repeated with about twice the starts and paths. Two, of F and Cl in an O's place, found lower starts and hadn't ended. Of the others' 14 lowest barriers, eight stayed within 0.05 eV, and six fell, by 3 to 23%, so a lower hop is often missed. Converged again in cells four times as large, in r²SCAN at the lower cutoff, 13 barriers moved by 0.06 eV (root mean square; 4% of their mean), and one of them by about 20%. Another, which moves 26 atoms, didn't converge there. At the same structures, 94 r²SCAN barriers, none of them O₂'s, differed in VASP by 0.05 eV (root mean square; 4% of their mean), and the oxide ion's by 9%. Against the RPA at the same structures, 131 barriers of F, Cl, N₂ and the oxide ion differed by 8% in r²SCAN, 4% in HSE06, 5% in DD-PBE0 and 14% in HISS (root mean squares, over their mean of 1.3 eV). These defects' prefactors weren't tested, and nor was the harmonic approximation.", "lab_check": "We know of no measured barrier or rate that is surely this defect's, so these values are unchecked.", "cell": {"atoms": "In12 Ga48 Zn12 O102", "side_Å": 12.87, "film's_density_g/cm³": 5.53}, "site": "cell 4, site 112 (Ga2Zn), an O that was chosen at random, apart from its cell's others", "charges": [{"charge": "+1", "start": {"it_is": "a fluoride ion", "its_anions": [{"atom": "F", "its_metals_(and_how_many_O_each_has)": "Ga at 1.88 Å (4 O), Zn at 2.02 Å (3 O)", "Bader_charge_e": -0.78}]}, "search": "18 relaxations at neighbouring places, 9 NEBs and 10 saddles, some of which may be the same", "hops": [{"hop": "F moves to another place", "its_move_Å": 3.72, "its_metals": {"kept": "none", "lost": "GaZn", "gained": "InGa"}, "from_its_site_at_the_start_and_the_end_Å": [0.3, 3.6], "an_O_ends_within_1_Å_of_where_it_was": false, "saddles_on_the_way": 1, "film's_change": {"furthest_move": "F by 3.72 Å", "move_over_0.5_Å": "1 F, 2 O, 2 Zn and 1 Ga", "bonds_broken": "1 Ga–O and 2 Zn–O", "bonds_made": "3 Zn–O"}, "saddle": {"its_unstable_mode_moves_most": "F", "its_anions": [{"atom": "F", "its_metals_(and_how_many_O_each_has)": "Ga at 1.88 Å (4 O)", "Bader_charge_e": -0.8}], "atoms_within_3.5_Å_of_the_moving_F_xyz": "F 0.00 0.00 0.00; Ga -0.76 -1.69 0.29; O 0.94 -2.21 0.85; O -2.45 -0.90 -0.21; O 2.67 0.03 0.93; Ga 2.39 -1.53 -0.14; In 1.13 0.52 -2.57; O -0.97 0.62 -2.62; Ga 1.75 0.38 2.43; O -0.83 -2.57 -1.47; O 1.79 2.19 -1.28; O -1.92 2.38 0.97; Zn -3.09 0.89 0.54; O 2.80 -0.41 -1.64; O -1.51 -2.25 1.99; O 0.97 2.12 2.43", "imaginary_wavenumber_cm⁻¹": 98}, "end": {"it_is": "a fluoride ion", "its_anions": [{"atom": "F", "its_metals_(and_how_many_O_each_has)": "Ga at 2.07 Å (4 O), In at 2.19 Å (5 O)", "Bader_charge_e": -0.81}]}, "end_over_the_start_eV": {"r²SCAN": 1.17, "HSE06": 1.23, "DD-PBE0": 1.25, "HISS": 1.28, "HSE06, relaxed": 1.22}, "barrier_eV": {"r²SCAN": 1.55, "HSE06": 1.57, "DD-PBE0": 1.59, "HISS": 1.61, "HSE06, relaxed": 1.56}, "barrier's_range_across_methods": {"eV": 0.06, "percent_of_their_mean": 3}, "zero-point_change_eV": 0.0, "rates": {"100 °C": {"prefactor_THz": 7.5, "log10_of_the_rate_per_second": {"r²SCAN": -8.1, "HSE06": -8.3, "DD-PBE0": -8.6, "HISS": -8.8, "HSE06, relaxed": -8.2}, "range_in_decades": 0.7}, "250 °C": {"prefactor_THz": 8.0, "log10_of_the_rate_per_second": {"r²SCAN": -2.0, "HSE06": -2.2, "DD-PBE0": -2.4, "HISS": -2.6, "HSE06, relaxed": -2.1}, "range_in_decades": 0.5}, "400 °C": {"prefactor_THz": 8.2, "log10_of_the_rate_per_second": {"r²SCAN": 1.3, "HSE06": 1.2, "DD-PBE0": 1.0, "HISS": 0.9, "HSE06, relaxed": 1.2}, "range_in_decades": 0.4}}}], "barriers_of_the_other_hops_that_were_found,_in_r²SCAN_at_the_lower_cutoff_eV": [1.64, 1.96, 2.02, 2.52, 2.74, 2.81], "notes": ["r²SCAN's search also met a minimum 0.26 eV under the start, with the defect 3.0 Å away and 3 of the atoms moved by over 0.5 Å."]}], "note_on_the_runs": "A run of rough relaxations has up to four, with the time of all and the steps of the longest.", "run_times": ["rough r²SCAN relaxations of a search, in our DFT code, 5 runs (174 atoms): 635 to 1,195 s each on 4 vCPUs (AMD EPYC, AMD EPYC 9755, Intel Xeon).", "rough r²SCAN bands, with their saddles and descents, in our DFT code, 9 runs (174 atoms): 1,027 to 2,889 s each on 4 vCPUs (AMD EPYC, AMD EPYC 9755).", "r²SCAN saddle search and single point, in our DFT code (174 atoms): 276 s on 8 vCPUs (AMD EPYC 9755).", "single points in HSE06, DD-PBE0, HISS, with the search for lower states, in our DFT code, 2 runs (174 atoms): 40 s each on one H100.", "HSE06 saddle search and single point, in our DFT code (174 atoms): 33 s on one H100.", "r²SCAN relaxation and single point, in our DFT code (174 atoms): 390 s on 8 vCPUs (Intel Xeon).", "HSE06 relaxation and single point, in our DFT code (174 atoms): 23 s on one H100.", "the whole cell's rough r²SCAN force constants, by finite differences, in our DFT code, 2 runs (174 atoms): 16,022 to 16,058 s each on 4 vCPUs (AMD EPYC)."]}